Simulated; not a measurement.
{"material": "amorphous Si₅₂Al₄₈ oxynitride with 22% N", "family": "silicate, aluminate and oxynitride glasses", "design": {"Al": 48, "Mg": 0, "Sr": 0, "La": 0, "Y": 0, "Sc": 0, "Ta": 0, "Ti": 0, "nitrogen": 22}, "nominal_atomic_percent": {"Si": 20.11, "Al": 18.56, "O": 47.83, "N": 13.49}, "method": "One small cell of this glass, which a learned potential quenched from the melt. r²SCAN in the DFT code relaxed the atoms without spin, in a cell whose volume the potential had set, and HSE06 was run on the result. A gap lies between a cell's highest filled and lowest empty levels at Γ, so tail and defect states count. The formation energy is from the elements' crystals and O₂ and N₂ molecules, with no correction. The quench is many orders of magnitude faster than any real melt's, and the glass has no hydrogen or pores, so a deposited film may be denser or lighter. This composition may crystallise, unmix or lose nitrogen when it is really melted.", "check_against_measurements": "None of these values has been checked against measurements.", "atoms_in_the_cell": {"Al": 15, "N": 11, "O": 38, "Si": 16}, "shows_crystalline_order": false, "formation_energy_ev_per_atom": -2.517, "r2scan_gap_ev": 3.584, "hse06_gap_ev": 4.563, "relaxation": {"converged": true, "steps": 6, "energy_change_ev": -0.082, "largest_force_left_ev_per_angstrom": 0.026}, "structure_from_the_learned_potential": {"cubic_cell_side_angstrom": 9.966, "positions_angstrom": {"Al": [[6.171, 7.63, 6.921], [1.503, 7.614, 5.115], [5.87, 9.922, 3.144], [3.444, 4.257, 8.415], [6.711, 0.46, 5.993], [9.304, 3.631, 1.796], [6.626, 9.119, 9.751], [3.585, 7.586, 2.978], [9.162, 8.736, 6.883], [3.897, 9.527, 5.46], [8.213, 0.697, 1.603], [4.505, 2.493, 2.167], [2.04, 2.755, 0.611], [8.485, 8.555, 4.022], [0.993, 9.394, 2.602]], "N": [[4.616, 6.086, 3.349], [4.172, 2.597, 7.988], [0.496, 9.186, 8.06], [8.684, 4.895, 5.829], [6.607, 4.509, 3.803], [9.513, 3.879, 9.956], [5.781, 1.76, 3.238], [9.038, 1.071, 9.947], [1.081, 3.246, 5.003], [2.558, 8.581, 6.215], [4.049, 4.041, 5.458]], "O": [[5.452, 9.139, 6.329], [0.862, 6.393, 0.546], [2.183, 4.383, 9.774], [9.797, 8.362, 5.235], [6.004, 7.632, 8.78], [1.491, 0.821, 3.479], [9.402, 2.733, 7.386], [8.009, 7.292, 6.949], [0.907, 2.844, 2.068], [6.052, 2.077, 6.038], [3.656, 1.849, 0.604], [2.442, 7.599, 8.792], [3.65, 1.277, 5.573], [3.128, 0.09, 8.514], [9.111, 4.797, 3.04], [7.287, 5.365, 8.43], [8.317, 2.474, 4.81], [6.321, 6.111, 0.99], [9.907, 5.755, 8.133], [5.646, 6.272, 5.956], [7.965, 9.933, 7.002], [5.133, 3.952, 1.505], [7.146, 9.653, 4.38], [4.409, 9.045, 3.703], [2.185, 4.545, 7.243], [8.089, 2.393, 2.292], [3.077, 2.888, 3.038], [1.921, 5.921, 5.01], [8.332, 8.602, 9.697], [7.889, 6.943, 3.926], [4.68, 5.358, 8.897], [3.257, 7.62, 1.281], [1.314, 1.992, 9.202], [1.006, 8.987, 0.758], [1.855, 8.064, 3.411], [6.7, 9.631, 1.569], [5.594, 0.47, 9.247], [9.182, 9.494, 2.658]], "Si": [[9.684, 9.491, 9.525], [8.175, 5.393, 4.194], [2.287, 4.469, 5.642], [9.415, 3.27, 5.805], [8.477, 5.732, 7.348], [1.967, 7.588, 0.352], [5.637, 5.261, 2.252], [9.714, 2.398, 9.01], [4.477, 2.487, 6.276], [0.627, 5.123, 9.496], [4.183, 1.23, 9.016], [2.181, 8.915, 7.819], [5.1, 5.267, 4.807], [6.053, 6.019, 9.316], [7.097, 2.724, 3.677], [1.648, 2.41, 3.564]]}}, "structure_relaxed_by_dft": {"cubic_cell_side_angstrom": 9.966, "positions_angstrom": {"Al": [[6.165, 7.621, 6.919], [1.49, 7.603, 5.111], [5.869, 9.91, 3.169], [3.448, 4.264, 8.387], [6.708, 0.468, 6.034], [9.325, 3.635, 1.794], [6.62, 9.115, 9.753], [3.568, 7.573, 2.99], [9.157, 8.761, 6.89], [3.887, 9.52, 5.482], [8.195, 0.709, 1.596], [4.495, 2.492, 2.164], [2.012, 2.746, 0.561], [8.481, 8.558, 4.025], [0.987, 9.397, 2.607]], "N": [[4.621, 6.083, 3.356], [4.168, 2.602, 7.982], [0.493, 9.168, 8.079], [8.696, 4.903, 5.823], [6.603, 4.508, 3.792], [9.523, 3.879, 9.956], [5.779, 1.75, 3.227], [9.02, 1.07, 9.941], [1.088, 3.256, 5.005], [2.556, 8.553, 6.216], [4.05, 4.039, 5.47]], "O": [[5.455, 9.14, 6.344], [0.877, 6.39, 0.534], [2.179, 4.381, 9.74], [9.793, 8.367, 5.246], [6.012, 7.622, 8.781], [1.5, 0.818, 3.468], [9.393, 2.73, 7.371], [8.014, 7.301, 6.95], [0.931, 2.846, 2.06], [6.062, 2.084, 6.057], [3.625, 1.848, 0.606], [2.458, 7.608, 8.801], [3.666, 1.264, 5.59], [3.137, 0.096, 8.482], [9.125, 4.805, 3.043], [7.289, 5.355, 8.426], [8.335, 2.481, 4.787], [6.32, 6.098, 0.995], [9.906, 5.773, 8.128], [5.653, 6.263, 5.946], [7.968, 9.956, 7.038], [5.132, 3.947, 1.507], [7.144, 9.651, 4.405], [4.403, 9.03, 3.715], [2.179, 4.571, 7.226], [8.083, 2.413, 2.276], [3.107, 2.894, 3.087], [1.936, 5.916, 4.982], [8.332, 8.594, 9.73], [7.888, 6.943, 3.922], [4.682, 5.369, 8.893], [3.271, 7.631, 1.286], [1.294, 1.989, 9.153], [1.011, 8.988, 0.769], [1.843, 8.058, 3.408], [6.685, 9.622, 1.585], [5.582, 0.47, 9.256], [9.177, 9.505, 2.661]], "Si": [[9.677, 9.485, 9.536], [8.164, 5.391, 4.192], [2.297, 4.479, 5.633], [9.424, 3.275, 5.797], [8.472, 5.741, 7.347], [1.976, 7.589, 0.36], [5.629, 5.254, 2.252], [9.703, 2.401, 9.005], [4.488, 2.481, 6.279], [0.629, 5.126, 9.484], [4.174, 1.237, 9.002], [2.185, 8.913, 7.817], [5.105, 5.248, 4.811], [6.059, 6.008, 9.316], [7.092, 2.717, 3.668], [1.66, 2.416, 3.565]]}}, "run_times": ["a learned potential's quench at 7 K/ps in LAMMPS, 4 melts to a run, 4 runs (398 to 401 atoms): 3,716 to 3,950 s each on 4 vCPUs (AMD EPYC).", "a learned potential's quench of 6 small cells in LAMMPS (80 atoms): 236 s on 4 vCPUs (AMD EPYC).", "r²SCAN relaxation, 6 runs (78 to 83 atoms): 14 to 52 s each on 16 vCPUs (AMD EPYC, Intel Xeon).", "r²SCAN single point, 6 runs (78 to 83 atoms): 5 to 7 s each on 16 vCPUs (AMD EPYC).", "HSE06 single point, 6 runs (78 to 83 atoms): 10 to 15 s each on 16 vCPUs (AMD EPYC)."]}